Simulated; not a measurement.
{"material": "Fm-3m Ni(100) on P4/nmm SnO(001)", "family": "metals on semiconductors and insulators", "design": {"substrate": "SnO", "film": "Ni", "fit": 1}, "method": "One abrupt interface between two stoichiometric slabs in vacuum, at 0 K, with the film strained to the substrate. Indices are on the axes of each space group's standard setting. Each crystal was relaxed beforehand in r²SCAN+rVV10 in VASP. The learned potential PET-MAD ranked its faces and endings, and with D3 chose the arrangement, and but for magnetic metals and some other magnets set the film's thinning and inner displacements and each slab's far face, which DFT holds as they are. r²SCAN+rVV10 in our DFT code (PAW, 480 eV, dipole correction) relaxed up to 6 Å on each side of the interface, and the same atoms of each slab alone, for up to three pairs of endings. The values are those of the pair with the highest work of separation less the cost of its two cuts, which is the potential's less what the bare slabs gain in DFT. Band edges are those of the unstrained bulk crystals in HSE06, plus any spin–orbit shift from r²SCAN in VASP, lined up by the atoms' potentials in each slab's middle, and followed to the interface along any field there.", "check_against_measurements": {"summary": "The barriers were compared with published measurements on 249 pairs, whatever face was measured and with a pair's two barriers related by its measured gap, and were 0.45 eV off for electrons and 0.53 for holes (root mean square), with the largest misses on wide gaps. Their differences between two substrates under one metal beat predicting none, though for electrons only narrowly without the gaps of over 5 eV, but those between two metals on one substrate didn't: they were 0.44 eV off against 0.38, though 70% of those measured at 0.2 eV or more had the right sign. The works were compared with those of 62 pairs, mostly from liquid drops on ceramics or glass and then raised by 28% (the median by which the solid metals' calculated surface energies exceed their liquids' measured surface tensions), and were 0.76 J/m² too high on average, most of all on nitrides, SiC and diamond, and their differences were worse than predicting none (1.04 against 0.54 J/m²). The dipole is unchecked. Where two metals' barriers were calculated to differ by 0.65 eV or more, the measured difference was typically a third of that, so a ranking of metals is the calculation's, and may not hold in real contacts. The 25 electron barriers that were calculated at 0.6 eV or less, with 1.5 eV or more for holes, were 0.5 eV too low on average. About a fifth of the library was added after this comparison: most of its magnets, ordered alloys and semimetals, every crystal of over 24 atoms, and those with Pr, Nd or a noble gas. Eleven electron barriers with those metals, seven of them Cr's, were then 0.77 eV off, or 0.43 without Cr on BN, which was 2.2 eV too low. Three more were stopped unfinished.", "properties": {"electron barrier": {"bar": "missed, with an error in a change of substrate of 0.63 eV, against a bar of 0.40 and 1.31 for predicting no change", "least_change_taken_as_resolved": "0.65 eV"}, "hole barrier": {"bar": "missed, with an error in a change of substrate of 0.80 eV, against a bar of 0.40 and 1.71 for predicting no change", "least_change_taken_as_resolved": "0.8 eV"}}, "failed": {"a barrier's change between two metals on one substrate": "an error of 0.44 eV, against a bar of 0.40 and 0.38 for predicting no change", "work of separation": "an error in a change of 1.04 J/m², against a bar of 0.45 and 0.54 for predicting no change"}}, "known_limit": "Against measurements of liquid metals on crystals with a gap, this method's works of separation did worse than predicting no change. They are those of ideal, clean faces, and can be many times the measured ones, above all on diamond, SiC and nitrides.", "warnings": ["Nothing tests how far the two crystals would react in time, or whether this interface could be grown. Other faces, endings or oxygen contents can give very different values."], "caution": "Some of these results are doubtful; see the notes after them.", "substrate": {"formula": "SnO", "space_group": "P4/nmm", "lattice_lengths_A": [3.797, 3.797, 4.771], "face": "(001)", "cells_in_the_ending": 1, "outer_planes_before_relaxing": "Sn, O₂ at 1.2 Å, Sn at 2.3 Å", "on_the_relaxed_bare_face": "each element's outermost atom lies at a depth of 0.0 Å for Sn and 1.2 Å for O", "hse06_gap_eV": 0.24, "r2scan_rvv10_gap_without_spin_orbit_coupling_eV": -0.01, "spin_orbit_coupling_included": true, "bare_ionisation_energy_eV": 4.37, "bare_electron_affinity_eV": 4.13}, "film": {"formula": "Ni", "space_group": "Fm-3m", "lattice_lengths_A": [3.469, 3.469, 3.469], "face": "(100)", "cells_in_the_ending": 1, "outer_planes_before_relaxing": "Ni, Ni at 1.7 Å", "note": "The lattice lengths are the unstrained crystal's, and the bare levels the strained film's.", "bare_work_function_eV": 5.1}, "fit": "5 cells of Ni(100) on 2 of SnO(001), with [031] along [110], in 28.8 Å² and 75 atoms; the film is strained by −2.1% and −2.1% in the plane and +2.3% along its normal", "values": {"electron_barrier_eV": -0.15, "hole_barrier_eV": 0.39, "work_of_separation_J_per_m2": 1.92, "shortest_distance_across_A": 2.51, "interface_dipole_eV": 1.12}, "standard_errors": {"electron_barrier_eV": 0.2, "hole_barrier_eV": 0.2, "interface_dipole_eV": 0.2}, "definitions": {"electron_barrier_eV": "The substrate's conduction edge less the Fermi level.", "hole_barrier_eV": "The Fermi level less the substrate's valence edge.", "work_of_separation_J_per_m2": "The energy to part the interface into two relaxed slabs, with the film still strained.", "shortest_distance_across_A": "The shortest distance between an atom of the substrate and one of the film.", "interface_dipole_eV": "How far joining raises the film's levels against the substrate's, from where a common vacuum level puts them.", "standard_errors": "Rough allowances for tied endings, a field in a slab, charge in r²SCAN's bands or a semimetal's gap on the k-mesh. They aren't statistical, and leave out the method's own error."}, "search": ["the learned potential PET-MAD, with D3's dispersion, relaxed 32 placings, and has a work of separation of 2.21 J/m² for this one", "SnO ends, before relaxing and in one cell of its face, in Sn, O₂ at 1.2 Å, Sn at 2.3 Å", "in the search, ferromagnetic Ni kept its bulk's structure throughout"], "other_endings": [], "bonding": "shortest distance across 2.51 Å (Ni–Sn, the film's atom first); contacts within 1.17 times their covalent radii and 0.7 Å of both atoms' shortest: Ni–Sn 13.9 per nm² at 2.51 Å", "structure": {"cell_A": [[3.797, 3.797, 0.0], [-3.797, 3.797, 0.0], [0.0, 0.0, 48.0]], "symbols": "Sn O O Sn Sn O O Sn Sn O O Sn Sn O O Sn Sn O O Sn Sn O O Sn Sn O O Sn Sn O O Sn Sn O O Sn Sn O O Sn Ni Ni Ni Ni Ni Ni Ni Ni Ni Ni Ni Ni Ni Ni Ni Ni Ni Ni Ni Ni Ni Ni Ni Ni Ni Ni Ni Ni Ni Ni Ni Ni Ni Ni Ni", "substrate_atoms": 40, "positions_from_the_learned_potential_A": [[-0.0, 1.9, 6.77], [3.79, 3.8, 7.94], [1.89, 1.9, 7.94], [-1.9, 3.8, 9.09], [0.0, 1.9, 11.68], [0.0, 0.0, 12.83], [1.9, 1.9, 12.83], [-1.9, 3.8, 13.98], [0.0, 1.9, 16.45], [0.0, 0.0, 17.6], [1.9, 1.9, 17.6], [-1.9, 3.8, 18.75], [0.0, 1.9, 21.22], [0.0, 0.0, 22.37], [1.9, 1.9, 22.37], [-1.9, 3.8, 23.52], [0.01, 1.89, 26.13], [-3.76, 3.79, 27.29], [1.9, 1.93, 27.29], [-1.89, 3.79, 28.41], [-0.0, 5.7, 6.77], [-0.01, 3.8, 7.94], [1.89, 5.7, 7.94], [1.89, 3.8, 9.09], [-0.0, 5.7, 11.68], [0.0, 3.8, 12.83], [-1.9, 1.9, 12.83], [1.9, 3.8, 13.98], [-0.0, 5.7, 16.45], [0.0, 3.8, 17.6], [-1.9, 1.9, 17.6], [1.9, 3.8, 18.75], [-0.0, 5.7, 21.22], [0.0, 3.8, 22.37], [-1.9, 1.9, 22.37], [1.9, 3.8, 23.52], [0.01, 5.69, 26.14], [-0.03, 3.79, 27.29], [1.91, 5.65, 27.29], [1.9, 3.79, 28.41], [-1.51, 4.92, 41.23], [-0.75, 3.4, 39.45], [-1.51, 4.92, 37.68], [-0.75, 3.4, 35.9], [-1.51, 4.92, 34.13], [-0.75, 3.4, 32.35], [-1.51, 4.92, 30.58], [0.77, 4.16, 41.23], [1.53, 2.64, 39.45], [0.77, 4.16, 37.68], [1.53, 2.64, 35.9], [0.77, 4.16, 34.13], [1.53, 2.64, 32.35], [0.77, 4.16, 30.58], [-2.27, 2.64, 41.23], [2.28, 4.92, 39.45], [-2.27, 2.64, 37.68], [2.28, 4.92, 35.9], [-2.27, 2.64, 34.13], [2.28, 4.92, 32.35], [-2.27, 2.64, 30.58], [0.01, 1.88, 41.23], [-3.03, 4.16, 39.45], [0.01, 1.88, 37.68], [-3.03, 4.16, 35.9], [0.01, 1.88, 34.13], [-3.03, 4.16, 32.35], [0.01, 1.88, 30.58], [3.04, 3.4, 41.23], [0.01, 5.68, 39.45], [3.04, 3.4, 37.68], [0.01, 5.68, 35.9], [3.04, 3.4, 34.13], [0.01, 5.68, 32.35], [3.04, 3.4, 30.58]], "relaxed_positions_A": [[-0.0, 1.9, 6.77], [3.79, 3.8, 7.94], [1.89, 1.9, 7.94], [-1.9, 3.8, 9.09], [0.0, 1.9, 11.68], [0.0, 0.0, 12.83], [1.9, 1.9, 12.83], [-1.9, 3.8, 13.98], [0.0, 1.9, 16.45], [0.0, 0.0, 17.6], [1.9, 1.9, 17.6], [-1.9, 3.8, 18.75], [0.0, 1.9, 21.22], [0.0, 0.0, 22.37], [1.9, 1.9, 22.37], [-1.9, 3.8, 23.52], [0.01, 1.89, 26.09], [-3.73, 3.79, 27.25], [1.9, 1.95, 27.25], [-1.89, 3.79, 28.4], [-0.0, 5.7, 6.77], [-0.01, 3.8, 7.94], [1.89, 5.7, 7.94], [1.89, 3.8, 9.09], [0.0, 5.7, 11.68], [0.0, 3.8, 12.83], [-1.9, 1.9, 12.83], [1.9, 3.8, 13.98], [0.0, 5.7, 16.45], [0.0, 3.8, 17.6], [-1.9, 1.9, 17.6], [1.9, 3.8, 18.75], [0.0, 5.7, 21.22], [0.0, 3.8, 22.37], [-1.9, 1.9, 22.37], [1.9, 3.8, 23.52], [0.01, 5.69, 26.1], [-0.05, 3.79, 27.25], [1.91, 5.63, 27.25], [1.91, 3.79, 28.4], [-1.51, 4.92, 41.22], [-0.75, 3.4, 39.44], [-1.51, 4.92, 37.67], [-0.75, 3.4, 35.9], [-1.51, 4.92, 34.12], [-0.75, 3.4, 32.35], [-1.52, 4.94, 30.6], [0.77, 4.16, 41.22], [1.53, 2.64, 39.44], [0.77, 4.16, 37.67], [1.53, 2.64, 35.9], [0.77, 4.16, 34.12], [1.52, 2.64, 32.35], [0.75, 4.16, 30.6], [-2.27, 2.64, 41.22], [2.28, 4.92, 39.44], [-2.27, 2.64, 37.67], [2.28, 4.92, 35.9], [-2.27, 2.64, 34.12], [2.29, 4.93, 32.35], [-2.27, 2.63, 30.6], [0.01, 1.88, 41.22], [-3.03, 4.16, 39.44], [0.01, 1.88, 37.67], [-3.03, 4.16, 35.9], [0.01, 1.88, 34.13], [-3.04, 4.16, 32.35], [0.01, 1.88, 30.61], [3.04, 3.4, 41.22], [0.01, 5.68, 39.44], [3.04, 3.4, 37.67], [0.01, 5.68, 35.9], [3.04, 3.4, 34.12], [0.01, 5.68, 32.34], [3.06, 3.41, 30.6]], "largest_force_eV_per_A": 0.033}, "notes_on_the_results": {"warnings": ["r²SCAN all but closes SnO's gap, so its edges are less sure.", "The Fermi level has reached r²SCAN's own conduction band, whose carriers hold it back, so the barriers are less sure. The edges are read just behind the relaxed atoms.", "A negative barrier's size isn't reliable, since the edges were corrected after the charge had settled, and the k-mesh misses the band's extremum. It means that there is little or no barrier, and that the other is about the gap."]}, "run_times": ["structure search with the learned potential PET-MAD and D3 (75 atoms): 140 s on 16 vCPUs (Intel Xeon).", "r²SCAN+rVV10 potentials and edges of a bulk crystal in our DFT code (4 atoms): 7 s on 16 vCPUs (Intel Xeon).", "HSE06 band edges of a bulk crystal in our DFT code (4 atoms): 8 s on 16 vCPUs (AMD EPYC).", "r²SCAN+rVV10 relaxation of a slab in our DFT code, 3 runs (35 to 75 atoms): 86 to 478 s each on 16 vCPUs (AMD EPYC, Intel Xeon).", "r²SCAN+rVV10 single point of a slab in our DFT code, 3 runs (35 to 75 atoms): 18 to 338 s each on 16 vCPUs (AMD EPYC, Intel Xeon)."]}